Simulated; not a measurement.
{"series": "Adsorption of OHx on bare MgO(100)", "what_changes": "the number of H", "about": "These values are gathered from the members' own records, and the series may have further members that aren't given here. A pair of members is compared in the methods that have both. The methods disagree on it if two put it in opposite orders, each by more than any stated margin, and it's otherwise too close to tell if one is within that margin. Signs are counted likewise. A percentage is null where the mean size is within the margin. Agreement between methods doesn't show that they're right.", "quantities": [{"quantity": "adsorption energy, in eV", "methods_and_checks": ["Plane-wave PAW DFT, with one adsorbate in a periodic slab's cell. A learned potential proposed the poses, r²SCAN+rVV10 relaxed the best, and the other functionals took its lowest structure, which they relaxed again on metals and left as it was elsewhere, so another form may be lower in them. Each value is for the lowest structure found in which the adsorbate stays whole, counted from the clean slab and the free adsorbate, and is negative for binding. A member that reacted in every start, or in effect in its lowest structure, is missing. Reactions weren't searched for and no barrier was calculated, so a member with no remark on a lower product may be only metastable too. Members can also differ in their cell, as each one's coverage shows, and unlike surfaces in their slab's thickness and in how fully they're ended."], "members": [{"member": "O", "note": "0.7 per nm²; O bonded to the surface's Mg at 2.07 Å; its class is unchecked against measurements", "r²SCAN+rVV10": -2.17, "rev-vdW-DF2": -2.45, "RPBE-D3": -2.06, "HSE06-D3": -2.02, "ωB97M-V": -2.06}, {"member": "OH", "note": "0.7 per nm²; O bonded to the surface's Mg at 2.21 Å; its class is unchecked against measurements", "r²SCAN+rVV10": -1.17, "rev-vdW-DF2": -1.3, "RPBE-D3": -1.13, "HSE06-D3": -0.93, "ωB97M-V": -0.83}, {"member": "H2O", "note": "0.7 per nm²; O bonded to the surface's Mg at 2.19 Å, hydrogen-bonded", "r²SCAN+rVV10": -0.65, "rev-vdW-DF2": -0.53, "RPBE-D3": -0.56, "HSE06-D3": -0.64, "ωB97M-V": -0.58}], "agreement": {"margin": 0.05, "all methods": {"on_each_member's_sign": {"agree": 3, "disagree": 0}, "on_each_pair's_order": {"agree": 3, "disagree": 0}}, "rev-vdW-DF2 against r²SCAN+rVV10": {"on_each_member's_sign": {"agree": 3, "disagree": 0}, "on_each_pair's_order": {"agree": 3, "disagree": 0}, "mean_difference": -0.0967, "mean_absolute_difference_as_percent_of_the_mean_size": 13.3, "mean_absolute_difference_in_changes_between_members_as_percent_of_their_mean_size": 26.3}, "RPBE-D3 against r²SCAN+rVV10": {"on_each_member's_sign": {"agree": 3, "disagree": 0}, "on_each_pair's_order": {"agree": 3, "disagree": 0}, "mean_difference": 0.08, "mean_absolute_difference_as_percent_of_the_mean_size": 6.0, "mean_absolute_difference_in_changes_between_members_as_percent_of_their_mean_size": 4.6}, "HSE06-D3 against r²SCAN+rVV10": {"on_each_member's_sign": {"agree": 3, "disagree": 0}, "on_each_pair's_order": {"agree": 3, "disagree": 0}, "mean_difference": 0.133, "mean_absolute_difference_as_percent_of_the_mean_size": 10.0, "mean_absolute_difference_in_changes_between_members_as_percent_of_their_mean_size": 15.1}, "ωB97M-V against r²SCAN+rVV10": {"on_each_member's_sign": {"agree": 3, "disagree": 0}, "on_each_pair's_order": {"agree": 3, "disagree": 0}, "mean_difference": 0.173, "mean_absolute_difference_as_percent_of_the_mean_size": 13.0, "mean_absolute_difference_in_changes_between_members_as_percent_of_their_mean_size": 17.8}}}]}